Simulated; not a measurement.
{"property": "cleavage", "host": "InP", "host_structure": "wurtzite", "plane": "(0 0 0 1)", "series": ["The cleavage of wurtzite InP", "The cleavage of wurtzite crystals on (0 0 0 1)"], "definition": "The work of separation is the energy to part the crystal at a cut, per unit area, and so is the sum of the two new faces' energies. The rigid one moves the two sides apart with no atom relaxed, and the traction is its slope with the opening. The cut is the one with the lowest relaxed work that was found in the plane's own cell, and the lowest work also counts any wider cell that was searched. Griffith's toughness is the stress intensity at which a sharp mode-I crack on this plane releases the lowest work, by anisotropic elasticity in plane strain. It is given as a range over the directions of the crack's front. It leaves out lattice trapping and plastic flow, so a ductile metal's real toughness is far higher. The z axis is the plane's normal, so a slab's upper face is (0 0 0 1).", "method": "r²SCAN in VASP 6.6.1 (a patched build), on 12 atoms that are 20.5 Å thick, in a cell of 4.17 × 4.17 Å at 60°, with about 12.5 Å of vacuum once they're apart. The learned potential PET-MAD ranked 3 cuts of the plane's own cell, and searched the lowest for other forms, in 62 relaxations from shakes and bursts of heat. It searched 1 doubled cell and the 2×2 one likewise, for reconstructions and stepped cuts, in 3514 more. r²SCAN then relaxed the starts that are listed, and every value and structure here is DFT's. No atom was added or removed, and a reconstruction of a longer period would be missed. Proposed forms in which a layer peels off were left out, since in a metastable crystal they begin another phase. So were clean faces on which the search's heat or hard shakes had put an atom on another element's site, or sunk one metal below another, which takes diffusion. The slab's middle, with 4 of its atoms, was held as in the crystal. The rest was relaxed on 36 k-points, and the energy is on 75 k-points, with Gaussian smearing of 0.1 eV and, where its faces differ, a dipole correction. A relaxation had that only if the slab has a gap and its two vacuum levels differ by over 1 eV. The closed cell has the same points in the plane, and its cut was opened by lengthening its third vector, with fewer points along that as it opens. All values are from plane waves to 600 eV and the PAW datasets In_d_GW and P_h. Stresses were corrected for the basis's Pulay stress. Moments, parallel on each face, were tried on the atoms that lose bonds, in the rigid cut and in any low slab with a gap under 0.6 eV. A magnetic state is given if it's over 4 meV lower, so where moments are just setting in, a traction can be too high by a few per cent of the peak. PBEsol and r²SCAN+rVV10 repeated the key energies, and the traction at r²SCAN's peak, as single points on its structures, strained to their own lattices, but for r²SCAN+rVV10, which is on r²SCAN's. HSE06 repeated the relaxed work on the unstrained structures and 16 k-points, with r²SCAN's change to the finer mesh added. The other functionals had the starting moments of r²SCAN's magnetic states, and tried no others. Bader's charges are from critic2. Neighbours are listed out to 3.12 Å, or to 1.22 times the nearest one's distance if that is more, and gaps are those on the k-mesh. There is no spin–orbit coupling, zero-point motion or temperature.", "known_errors": "On the cases calculated so far, the main method missed its check against published measurements, most of them taken from abstracts or at second hand: Griffith's toughness was off by 31% (0.18 MPa√m) at the median of 37 measured planes of brittle crystals, and too low in 25, and the order was right in 92% of the pairs whose measurements differ by over 30%. The plane of lowest toughness was one that is seen to cleave most readily in 36 of 47 crystals. In a sample of planes, a finer k-mesh or a thicker slab moved the work by under 1%, but by 3% where a face reconstructs deeply. Single points in a second code, our DFT code, on the same structures gave most works within 2%, and all within about 4%. With dispersion a slab still attracts its images: twice the vacuum raised such functionals' works by up to 0.013 J/m², which is 3% of a layered crystal's. A harder search of the wider cells was then added wherever a wider form competes, except in metallic elements, but such a plane may have a still lower one. The traction is that of the cut of the lowest rigid work, and on the learned potential another cut's peak is over 10% lower in 4% of planes.", "doubts": ["Some of these results are doubtful; see the notes after them."], "rigid_work_of_separation_J_per_m2": {"r2SCAN": 2.65, "PBEsol": 2.6, "r2SCAN+rVV10": 2.88}, "relaxed_work_of_separation_J_per_m2": {"r2SCAN": 2.59, "PBEsol": 2.56, "r2SCAN+rVV10": 2.82, "HSE06": 2.68}, "relaxed_work_of_separation_in_a_wider_cell_J_per_m2": {"r2SCAN": 1.763, "PBEsol": 1.64, "r2SCAN+rVV10": 1.993, "HSE06": 1.729}, "agreement_on_the_lowest_work": "The methods span 0.353 J/m², or 20% of their mean size.", "peak_traction_GPa": {"r2SCAN": 15.8, "PBEsol": 15.3, "r2SCAN+rVV10": 16.5}, "agreement_on_the_traction": "The methods span 1.2 GPa, or 8% of their mean size.", "opening_at_the_peak_r2SCAN_ang": 0.6, "Griffith_toughness_r2SCAN_MPa_sqrt_m": [0.424, 0.424], "stiffness_along_the_normal_r2SCAN_GPa": 135, "cut": {"bonds_broken_in_the_cell": "1 In–P of 2.56 Å", "outermost_atoms": "1 In on the upper face and 1 P on the lower", "gap_between_its_atomic_planes_ang": 2.56, "bonds_broken_per_nm2": 6.6, "rigid_work_per_broken_bond_r2SCAN_eV": 2.48}, "perfect_crystal_r2SCAN": {"space_group": "P6_3mc (186)", "conventional_cell_to_which_the_indices_refer": {"a_ang": 4.168, "c_ang": 6.845, "gamma": 120.0}, "gap_eV": 1.09, "atoms": [{"element": "P", "neighbours_ang": "4 In at 2.557", "bader_charge_e": -0.97}, {"element": "In", "neighbours_ang": "4 P at 2.557", "bader_charge_e": 0.97}]}, "rigid_opening_r2SCAN": {"columns": ["opening_ang", "energy_J_per_m2", "traction_GPa", "gap_eV", "largest_moment_muB"], "rows": ["0 | 0.0 | 0.02 | 1.09 | –", "0.15 | 0.07 | 8.49 | 1.0 | –", "0.3 | 0.236 | 13.0 | 0.85 | –", "0.45 | 0.45 | 15.2 | 0.66 | –", "0.6 | 0.684 | 15.8 | 0.47 | –", "0.8 | 0.999 | 15.4 | 0.23 | –", "1.05 | 1.365 | 13.7 | 0.0 | –", "1.4 | 1.797 | 10.8 | 0.0 | –", "1.9 | 2.218 | 5.65 | 0.0 | 0.14", "2.6 | 2.481 | 2.18 | 0.0 | 0.18", "3.6 | 2.598 | 0.38 | 0.0 | 0.2", "apart | 2.645 | – | 0.0 | 0.21"]}, "starts_on_the_coarser_mesh_r2SCAN": [{"start": "the rigid cut", "work_J_per_m2": 2.8}, {"start": "the potential's lowest", "work_J_per_m2": 2.79}, {"start": "a trial of moments", "work_J_per_m2": 2.61}, {"start": "a trial of moments", "work_J_per_m2": 2.59, "ended": "as the one given"}, {"start": "a shake of the best", "work_J_per_m2": 2.59}, {"start": "the potential's lowest", "cells": 4, "cut": "another, which is stepped", "work_J_per_m2": 1.76, "ended": "as the one given"}, {"start": "the potential's lowest", "cells": 2, "cut": "another, which is stepped", "work_J_per_m2": 2.11}, {"start": "a trial of moments", "cells": 2, "cut": "another, which is stepped", "work_J_per_m2": 2.1}, {"start": "the potential's lowest", "cells": 4, "work_J_per_m2": 2.2}, {"start": "a shake of the best", "cells": 4, "cut": "another, which is stepped", "work_J_per_m2": 1.76}], "relaxed_slab_r2SCAN": {"slab_gap_eV": 0.0, "work_function_eV": {"upper_face": 3.97, "lower_face": 5.38}, "moment_muB_per_cell": 1.39, "outermost_atoms_of_the_upper_face": [{"element": "In", "depth_ang": 0.0, "moved_outwards_ang": 0.0, "moved_sideways_ang": 0.0, "neighbours_ang": "3 P at 2.543", "bader_charge_e": 0.71, "moment_muB": 0.21}, {"element": "P", "depth_ang": 0.82, "moved_outwards_ang": 0.03, "moved_sideways_ang": 0.0, "neighbours_ang": "3 In at 2.543, 1 In at 2.596", "bader_charge_e": -0.93, "moment_muB": 0.04}], "outermost_atoms_of_the_lower_face": [{"element": "P", "depth_ang": 0.0, "moved_outwards_ang": -0.08, "moved_sideways_ang": 2.41, "neighbours_ang": "3 In at 2.517", "bader_charge_e": -0.74, "moment_muB": 0.14}, {"element": "In", "depth_ang": 0.74, "moved_outwards_ang": 0.04, "moved_sideways_ang": 0.0, "neighbours_ang": "3 P at 2.517, 1 P at 2.609", "bader_charge_e": 0.94, "moment_muB": 0.0}], "structure": {"cell_ang": [[4.168, 0.0, 0.0], [2.084, 3.61, 0.0], [0.0, 0.0, 30.5]], "atoms_ang": ["P 0.000 0.004 6.327", "In -2.084 -1.200 7.064", "P -2.084 -1.200 9.673", "In -2.084 1.207 10.509", "P -2.084 1.207 13.095", "In -2.084 -1.200 13.953", "P -2.084 -1.200 16.517", "In -2.084 1.207 17.376", "P -2.084 1.207 19.958", "In -2.084 -1.200 20.800", "P -2.084 -1.200 23.395", "In -2.084 1.207 24.216"]}}, "slab_in_the_wider_cell_r2SCAN": {"cell": "8.34 × 8.34 Å at 60°", "sort": "a stepped cut, which shares the atoms otherwise between the sides", "slab_gap_eV": 0.14, "work_function_eV": {"upper_face": 4.49, "lower_face": 4.56}, "outermost_atoms_of_the_upper_face": [{"element": "In", "depth_ang": 0.0, "neighbours_ang": "2 P at 2.496, 1 P at 2.588", "bader_charge_e": 0.84}, {"element": "P", "depth_ang": 0.07, "neighbours_ang": "2 In at 2.496, 1 In at 2.597", "bader_charge_e": -0.76}, {"element": "P", "depth_ang": 0.14, "neighbours_ang": "3 In at 2.588, 1 In at 2.616", "bader_charge_e": -1.0}], "outermost_atoms_of_the_lower_face": [{"element": "In", "depth_ang": 0.0, "neighbours_ang": "3 P at 2.601", "bader_charge_e": 0.82}, {"element": "P", "depth_ang": 1.03, "neighbours_ang": "3 In at 2.521", "bader_charge_e": -0.82}, {"element": "P", "depth_ang": 1.28, "neighbours_ang": "1 In at 2.590, 1 In at 2.601, 2 In at 2.619", "bader_charge_e": -0.94}, {"element": "P", "depth_ang": 1.29, "neighbours_ang": "1 In at 2.590, 1 In at 2.601, 2 In at 2.619", "bader_charge_e": -0.94}, {"element": "In", "depth_ang": 1.73, "neighbours_ang": "3 P at 2.590, 1 P at 2.729", "bader_charge_e": 1.0}], "structure": {"cell_ang": [[8.337, 0.0, 0.0], [4.168, 7.22, 0.0], [0.0, 0.0, 33.0]], "atoms_ang": ["P -2.085 -1.199 12.009", "P 0.002 2.409 12.317", "P 2.083 -1.196 12.315", "P 4.164 2.409 12.317", "In -2.085 3.615 7.554", "In 0.041 4.842 13.075", "In 2.083 1.206 13.130", "In 4.125 4.842 13.075", "P -2.085 1.355 8.841", "P -0.127 4.747 8.839", "P 2.083 1.211 8.586", "P 4.293 4.747 8.839", "In -2.085 -1.197 9.280", "In 0.160 2.321 9.782", "In 2.083 -1.010 9.780", "In 4.005 2.321 9.782", "P -2.085 -1.203 19.080", "P -0.001 2.407 19.080", "P 2.083 -1.203 19.080", "P 4.167 2.407 19.080", "In -2.085 1.159 13.074", "In 0.003 4.812 19.946", "In 2.083 1.206 19.943", "In 4.163 4.812 19.946", "P -2.085 1.203 15.658", "P -0.001 4.813 15.658", "P 2.083 1.203 15.658", "P 4.167 4.813 15.658", "In -2.085 -1.203 16.517", "In -0.001 2.407 16.517", "In 2.083 -1.203 16.517", "In 4.167 2.407 16.517", "P -2.085 -0.922 26.005", "P -0.251 2.255 26.004", "P 2.083 -1.210 25.934", "P 4.417 2.255 26.004", "In -2.085 1.202 19.920", "In 0.153 4.717 26.072", "In 2.083 1.374 26.072", "In 4.013 4.717 26.072", "P -2.085 1.200 22.461", "P 0.018 4.798 22.519", "P 2.083 1.222 22.516", "P 4.147 4.798 22.519", "In -2.085 -1.160 23.419", "In -0.042 2.379 23.418", "In 2.083 -1.207 23.318", "In 4.208 2.379 23.418"]}}, "notes_on_the_results": {"doubts": ["The narrow slab relaxed without the dipole correction, though its faces' levels differ by 1.4 eV. With it its ions would move a little, and those levels with them.", "The cut's two faces differ, and charge or a field can pass between them through so thin a slab. The work may then depend on its thickness. The rigid cut has no gap, as is usual for a polar cut, whose work may be much lower with a stepped cut in a larger cell than was searched."]}, "run_times": ["r²SCAN relaxation of the crystal, in VASP (4 atoms): 426 s on 16 vCPUs (Intel Xeon).", "a search of cuts and their faces on the learned potential PET-MAD (12 atoms): 86 s on 16 vCPUs (AMD EPYC).", "r²SCAN relaxation of a slab, in VASP, 7 runs (12 to 24 atoms): 402 to 8,754 s each on 16 vCPUs (AMD EPYC, Intel Xeon).", "r²SCAN trial of moments, in VASP, 2 runs (12 to 24 atoms): 2,521 to 2,560 s each on 16 vCPUs (AMD EPYC).", "r²SCAN relaxation of a slab, from a shake, in VASP (12 atoms): 1,968 s on 16 vCPUs (AMD EPYC).", "r²SCAN single point of the closed cell, in VASP, 2 runs (12 atoms): 64 to 169 s each on 16 vCPUs (AMD EPYC).", "r²SCAN single point of a slab, in VASP, 3 runs (12 atoms): 754 to 2,146 s each on 16 vCPUs (AMD EPYC).", "r²SCAN single point of a partly opened cut, in VASP, 10 runs (12 atoms): 156 to 953 s each on 16 vCPUs (AMD EPYC, Intel Xeon).", "PBEsol relaxation of the crystal, in VASP (4 atoms): 66 s on 16 vCPUs (Intel Xeon).", "PBEsol single point of the closed cell, in VASP (12 atoms): 74 s on 16 vCPUs (AMD EPYC).", "PBEsol single point of a slab, in VASP, 4 runs (12 atoms): 386 to 588 s each on 16 vCPUs (AMD EPYC, Intel Xeon).", "PBEsol single point of a partly opened cut, in VASP (12 atoms): 81 s on 16 vCPUs (AMD EPYC).", "r²SCAN+rVV10 single point of the closed cell, in VASP (12 atoms): 233 s on 16 vCPUs (AMD EPYC).", "r²SCAN+rVV10 single point of a slab, in VASP, 3 runs (12 atoms): 1,276 to 1,708 s each on 16 vCPUs (AMD EPYC, Intel Xeon).", "r²SCAN+rVV10 single point of a partly opened cut, in VASP (12 atoms): 438 s on 16 vCPUs (AMD EPYC).", "HSE06 single point of the closed cell, in VASP (12 atoms): 613 s on 32 vCPUs (Intel Xeon).", "HSE06 single point of a slab, in VASP, 3 runs (12 to 48 atoms): 3,934 to 34,654 s each on 32 vCPUs (AMD EPYC).", "a search of faces in a wider cell on the learned potential PET-MAD, 7 runs (24 to 48 atoms): 618 to 6,726 s each on 16 vCPUs (AMD EPYC, Intel Xeon).", "r²SCAN relaxation of a slab, in VASP, 3 runs (48 atoms): 3,118 to 11,922 s each on 32 vCPUs (AMD EPYC).", "r²SCAN trial of moments, in VASP, 3 runs (48 atoms): 3,725 to 4,314 s each on 32 vCPUs (AMD EPYC, Intel Xeon).", "r²SCAN relaxation of a slab, from a shake, in VASP (48 atoms): 6,502 s on 32 vCPUs (AMD EPYC).", "r²SCAN single point of a slab, in VASP, 4 runs (48 atoms): 1,350 to 9,472 s each on 32 vCPUs (AMD EPYC, Intel Xeon).", "PBEsol single point of a slab, in VASP, 2 runs (48 atoms): 3,385 to 5,302 s each on 32 vCPUs (AMD EPYC).", "r²SCAN+rVV10 single point of a slab, in VASP, 3 runs (48 atoms): 3,650 to 12,384 s each on 32 vCPUs (AMD EPYC, Intel Xeon).", "r²SCAN phonons and stiffness of the unstrained crystal, in VASP (32 atoms): 4,390 s on 32 vCPUs (AMD EPYC)."]}